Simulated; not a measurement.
{"formula": "Y4InSi3", "space_group": "Pmm2", "property": "plasma frequency and Fermi velocity", "method": {"name": "r²SCAN", "program": "The DFT code and BoltzTraP2 26.3.1", "known_error": "In our tests on 28 metals, its plasma frequencies missed the measured ones by 13% in the median and were mostly too high, most of all in the magnets Fe and FeSn, at 1.7 and 2.6 times the measured."}, "notes": ["BoltzTraP2 interpolated the bands from 480 irreducible k-points. The sums over the Fermi surface are at 300 K, without spin–orbit coupling. The plasma frequency is Drude's, unscreened. All electrons are taken to have one mean free path λ, which isn't calculated. Correlations that make electrons heavier are left out."], "values": {"plasma_frequency_eV": 3.45, "rms_fermi_velocity_1e5_m_per_s": 4.53, "resistivity_times_mean_free_path_1e-16_ohm_m2": 19.3, "lowest_plasma_frequency_eV": 1.87, "highest_plasma_frequency_eV": 5.04, "resistivity_times_mean_free_path_along_best_axis_1e-16_ohm_m2": 8.86, "resistivity_times_mean_free_path_along_worst_axis_1e-16_ohm_m2": 65.5}, "structure": {"cell": {"a": 3.96, "b": 4.357, "c": 10.834}, "sites": [["Y", "1a", 0, 0, 0], ["Y", "1b", 0, 0.5, 0.4843], ["Y", "1c", 0.5, 0, 0.2687], ["Y", "1d", 0.5, 0.5, 0.7794], ["In", "1a", 0, 0, 0.7077], ["Si", "1b", 0, 0.5, 0.2075], ["Si", "1c", 0.5, 0, 0.5413], ["Si", "1d", 0.5, 0.5, 0.059]], "relaxed_in": "r²SCAN", "starting_structure": "a guess, made by putting other elements into a structure that a learned potential had relaxed, and scaling its cell"}, "ground_state": {"method": "r²SCAN", "program": "dft", "energy_above_hull_meV_per_atom": 44, "magnetic_order": "none"}, "notes_on_the_results": {"notes": ["The plasma frequency is 5.04 eV along a, 2.61 along c and 1.87 along b, with a root mean square of 3.45. On their own k-mesh, these sums have 0.52 states per eV and atom at the Fermi level.", "The resistivity times λ is 8.86 × 10⁻¹⁶ Ω m² along a, 36.9 along c and 65.5 along b, with a harmonic mean of 19.3."]}, "run_times": {"this_property": ["r²SCAN single point with band energies (8 atoms, 240 k-points, bands at 82 k-points): 15 s on 4 vCPUs (AMD EPYC).", "r²SCAN single point with band energies, 4 runs (8 atoms, 240 k-points): from 5 s (bands at 198 k-points) to 16 s (bands at 320 k-points) on 16 vCPUs, summing to 48 s.", "BoltzTraP2, band interpolation and Boltzmann transport, 3 runs (8 atoms, 5 bands): from 3 s (82 irreducible k-points) to 4 s (480 irreducible k-points) on 4 vCPUs, summing to 10 s.", "Together these used 14 vCPU-minutes."]}}